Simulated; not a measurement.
{"material": "Fm-3m HfO₂(110) on Pcca BiGaO₃(001)", "family": "junctions of semiconductors and insulators", "design": {"substrate": "BiGaO3", "film": "HfO2 Fm-3m", "fit": 1}, "method": "One abrupt interface between two stoichiometric slabs in vacuum, at 0 K, with the film strained to the substrate. Indices are on the axes of each space group's standard setting. Each crystal was relaxed beforehand in r²SCAN+rVV10 in VASP. The learned potential PET-MAD ranked its faces and endings, and with D3 chose the arrangement, and but for magnetic metals and some other magnets set the film's thinning and inner displacements and each slab's far face, which DFT holds as they are. r²SCAN+rVV10 in our DFT code (PAW, 480 eV, dipole correction) relaxed up to 6 Å on each side of the interface, and the same atoms of each slab alone, for up to three pairs of endings. The values are those of the pair with the highest work of separation less the cost of its two cuts, which is the potential's less what the bare slabs gain in DFT. Band edges are those of the unstrained bulk crystals in HSE06, plus any spin–orbit shift from r²SCAN in VASP, lined up by the atoms' potentials in each slab's middle, and followed to the interface along any field there.", "check_against_measurements": {"summary": "The valence offsets were compared with published measurements on 103 pairs, whatever face was measured, and the conduction offsets on 40, many of them derived from measured gaps. They were 0.91 and 0.93 eV off (root mean square). Half of the valence offsets were within 0.38 eV, but 19 missed by over 1 eV, and the worst by 3.9 eV. Sorted afterwards, those with a face that is said to be made neutral by a partly filled plane, or with a warning of a field, did no better than predicting no change, and those with a gap of over 6 eV were about 1.2 eV off. The work and the dipole are unchecked. About a fifth of the library was added after this comparison: most of its magnets, ordered alloys and semimetals, every crystal of over 24 atoms, and those with Pr, Nd or a noble gas.", "properties": {"valence offset": {"bar": "missed, with a mean error in a change of 0.92 eV, against a bar of 0.35 and 1.76 for predicting no change", "least_change_taken_as_resolved": "0.95 eV"}, "conduction offset": {"bar": "missed, with a mean error in a change of 0.70 eV, against a bar of 0.35 and 1.42 for predicting no change", "least_change_taken_as_resolved": "0.95 eV"}}}, "known_limit": "Our DFT code often warns that a k-mesh, which is shifted off Γ, lacks the crystal's symmetry. For 107 bulk crystals with that warning, the HSE06 gaps were within 0.1 eV of VASP's. Its effect on the slabs is untested.", "warnings": ["Nothing tests how far the two crystals would react in time, or whether this interface could be grown. Other faces, endings or oxygen contents can give very different values."], "caution": "Some of these results are doubtful; see the notes after them.", "substrate": {"formula": "BiGaO3", "space_group": "Pcca", "lattice_lengths_A": [5.413, 5.143, 9.878], "face": "(001)", "cells_in_the_ending": 1, "outer_planes_before_relaxing": "O, BiGa at 1.2 Å, O₂ at 2.0 Å, O₂ at 3.0 Å (the cut goes through a plane of O₂, and leaves it partly filled, with O)", "on_the_relaxed_bare_face": "each element's outermost atom lies at a depth of 0.0 Å for O, 1.0 Å for Bi and 1.3 Å for Ga", "hse06_gap_eV": 2.94, "r2scan_rvv10_gap_without_spin_orbit_coupling_eV": 2.34, "spin_orbit_coupling_included": true, "bare_ionisation_energy_eV": 7.15, "bare_electron_affinity_eV": 4.21}, "film": {"formula": "HfO2", "space_group": "Fm-3m", "lattice_lengths_A": [5.038, 5.038, 5.038], "face": "(110)", "cells_in_the_ending": 1, "outer_planes_before_relaxing": "HfO₂, HfO₂ at 1.8 Å", "on_the_relaxed_bare_face": "each element's outermost atom lies at a depth of 0.0 Å for O and 0.3 Å for Hf", "note": "The lattice lengths are the unstrained crystal's, and the bare levels the strained film's.", "hse06_gap_eV": 5.43, "r2scan_rvv10_gap_without_spin_orbit_coupling_eV": 4.29, "spin_orbit_coupling_included": true, "bare_ionisation_energy_eV": 6.79, "bare_electron_affinity_eV": 1.35}, "fit": "3 cells of HfO₂(110) on 2 of BiGaO₃(001), with [001] along [010], in 55.7 Å² and 179 atoms; the film is strained by +2.1% and +1.3% in the plane and −1.2% along its normal", "values": {"valence_offset_eV": -0.48, "conduction_offset_eV": 2.01, "work_of_separation_J_per_m2": 1.82, "shortest_distance_across_A": 1.88, "interface_dipole_eV": -0.84, "alignment": "straddling (type I), with the lower conduction edge in BiGaO₃ and the higher valence edge in BiGaO₃"}, "standard_errors": {}, "definitions": {"valence_offset_eV": "The film's valence edge less the substrate's.", "conduction_offset_eV": "The film's conduction edge less the substrate's.", "work_of_separation_J_per_m2": "The energy to part the interface into two relaxed slabs, with the film still strained.", "shortest_distance_across_A": "The shortest distance between an atom of the substrate and one of the film.", "interface_dipole_eV": "How far joining raises the film's levels against the substrate's, from where a common vacuum level puts them."}, "search": ["the learned potential PET-MAD, with D3's dispersion, relaxed 32 placings, and has a work of separation of 1.81 J/m² for this one", "BiGaO₃ ends, before relaxing and in one cell of its face, in O, BiGa at 1.2 Å, O₂ at 2.0 Å, O₂ at 3.0 Å (the cut goes through a plane of O₂, and leaves it partly filled, with O)", "HfO₂ ends, before relaxing and in one cell of its face, in HfO₂, HfO₂ at 1.8 Å"], "other_endings": [], "bonding": "shortest distance across 1.88 Å (O–Ga, the film's atom first); contacts within 1.17 times their covalent radii and 0.7 Å of both atoms' shortest: O–Ga 1.8 per nm² at 1.88 Å, Hf–O 3.6 per nm² at 1.97–2.06 Å, O–Bi 1.8 per nm² at 2.43 Å", "structure": {"cell_A": [[5.143, 0.0, 0.0], [0.0, 10.827, 0.0], [0.0, 0.0, 53.76]], "symbols": "O Ga Bi O O O O Bi Ga O O Ga Bi O O O O Bi Ga O O Ga Bi O O O O Bi Ga O O Ga Bi O O O O Bi Ga O O Ga Bi O O O O Bi Ga O O Ga Bi O O O O Bi Ga O O Ga Bi O O O O Bi Ga O O Ga Bi O O O O Bi Ga O Hf O O Hf O O Hf O O Hf O O Hf O O Hf O O Hf O O Hf O O Hf O O Hf O O Hf O O Hf O O Hf O O Hf O O Hf O O Hf O O Hf O O Hf O O Hf O O Hf O O Hf O O Hf O O Hf O O Hf O O Hf O O Hf O O Hf O O Hf O O Hf O O Hf O O Hf O O Hf O O Hf O O", "substrate_atoms": 80, "positions_from_the_learned_potential_A": [[3.4, 3.03, 7.35], [2.71, 2.04, 8.69], [4.87, 4.15, 8.36], [0.92, 2.18, 9.01], [3.63, 0.54, 9.28], [3.62, 3.26, 9.97], [0.88, 4.85, 10.47], [5.06, 1.34, 10.78], [2.45, 4.16, 11.12], [1.88, 2.68, 12.13], [3.31, 10.82, 12.19], [2.57, 1.35, 13.24], [0.0, 4.06, 13.51], [1.19, 0.51, 14.13], [3.96, 2.19, 14.13], [3.96, 4.9, 15.14], [1.19, 3.22, 15.14], [0.0, 1.35, 15.76], [2.57, 4.06, 16.02], [3.29, 2.71, 17.1], [1.85, 0.0, 17.1], [2.57, 1.35, 18.18], [0.0, 4.06, 18.45], [1.19, 2.19, 19.07], [3.96, 0.51, 19.07], [3.96, 3.22, 20.08], [1.19, 4.9, 20.08], [0.0, 1.35, 20.7], [2.57, 4.06, 20.96], [1.9, 2.66, 22.03], [3.25, 10.79, 22.09], [2.65, 1.4, 23.16], [0.09, 4.1, 23.37], [1.51, 0.46, 24.32], [4.18, 2.09, 23.94], [4.15, 4.88, 25.04], [1.31, 3.22, 24.87], [5.13, 1.49, 25.78], [2.64, 4.11, 25.8], [1.88, 10.33, 27.11], [3.4, 8.44, 7.35], [2.71, 7.45, 8.69], [4.87, 9.56, 8.36], [0.92, 7.59, 9.01], [3.63, 5.96, 9.28], [3.62, 8.67, 9.97], [0.88, 10.26, 10.47], [5.06, 6.75, 10.78], [2.45, 9.57, 11.12], [1.88, 8.09, 12.13], [3.31, 5.4, 12.19], [2.57, 6.77, 13.24], [0.0, 9.47, 13.51], [1.19, 5.93, 14.13], [3.96, 7.61, 14.13], [3.96, 10.31, 15.14], [1.19, 8.63, 15.14], [0.0, 6.77, 15.76], [2.57, 9.47, 16.02], [3.29, 8.12, 17.1], [1.85, 5.41, 17.1], [2.57, 6.77, 18.18], [0.0, 9.47, 18.45], [1.19, 7.61, 19.07], [3.96, 5.93, 19.07], [3.96, 8.63, 20.08], [1.19, 10.31, 20.08], [0.0, 6.77, 20.7], [2.57, 9.47, 20.96], [1.83, 8.11, 22.0], [3.25, 5.43, 22.02], [2.62, 6.83, 23.12], [0.02, 9.41, 23.38], [1.31, 5.91, 24.04], [4.13, 7.58, 23.87], [4.17, 10.27, 25.15], [1.44, 8.52, 24.8], [0.29, 6.74, 25.73], [2.37, 9.99, 25.42], [2.08, 5.65, 26.7], [2.03, 5.95, 46.07], [3.33, 4.15, 46.35], [0.92, 4.15, 46.41], [4.66, 4.14, 44.83], [0.64, 5.95, 44.6], [3.27, 2.34, 44.51], [2.6, 2.34, 42.54], [4.15, 4.15, 42.76], [1.61, 4.15, 42.59], [5.14, 4.15, 40.9], [1.27, 2.34, 40.9], [3.86, 5.95, 40.9], [2.57, 2.34, 39.14], [3.84, 4.15, 39.14], [1.29, 4.15, 39.14], [5.14, 4.15, 37.38], [1.27, 2.34, 37.38], [3.86, 2.34, 37.38], [2.57, 2.34, 35.62], [3.84, 4.15, 35.62], [1.29, 4.15, 35.62], [5.14, 4.15, 33.86], [1.27, 2.34, 33.86], [3.86, 2.34, 33.86], [2.52, 2.3, 32.1], [3.72, 4.18, 32.11], [1.18, 4.02, 32.0], [0.06, 4.35, 30.24], [1.67, 1.79, 30.13], [4.24, 2.48, 30.37], [2.97, 2.54, 28.71], [4.01, 4.35, 28.53], [1.54, 4.06, 28.88], [2.03, 9.56, 46.07], [3.33, 7.76, 46.35], [0.92, 7.75, 46.41], [4.66, 7.75, 44.83], [0.64, 9.56, 44.6], [3.27, 5.95, 44.51], [2.6, 5.95, 42.54], [4.15, 7.76, 42.76], [1.61, 7.75, 42.59], [5.14, 7.76, 40.9], [1.27, 5.95, 40.9], [3.86, 9.56, 40.9], [2.57, 5.95, 39.14], [3.84, 7.75, 39.14], [1.29, 7.76, 39.14], [5.14, 7.76, 37.38], [1.27, 5.95, 37.38], [3.86, 5.95, 37.38], [2.57, 5.95, 35.62], [3.84, 7.75, 35.62], [1.29, 7.76, 35.62], [5.14, 7.76, 33.86], [1.27, 5.95, 33.86], [3.86, 5.95, 33.86], [2.61, 5.89, 32.15], [3.39, 7.73, 32.32], [0.87, 7.99, 31.99], [0.14, 7.81, 30.05], [1.44, 6.06, 30.38], [4.04, 6.1, 30.39], [2.64, 5.98, 28.66], [3.92, 7.75, 28.38], [1.44, 7.74, 28.49], [2.03, 2.34, 46.07], [3.33, 0.54, 46.35], [0.92, 0.54, 46.41], [4.66, 0.54, 44.83], [0.64, 2.34, 44.6], [3.27, 9.56, 44.51], [2.6, 9.56, 42.54], [4.15, 0.54, 42.76], [1.61, 0.54, 42.59], [5.14, 0.54, 40.9], [1.27, 9.56, 40.9], [3.86, 2.34, 40.9], [2.57, 9.56, 39.14], [3.84, 0.54, 39.14], [1.29, 0.54, 39.14], [5.14, 0.54, 37.38], [1.27, 9.56, 37.38], [3.86, 9.56, 37.38], [2.57, 9.56, 35.62], [3.84, 0.54, 35.62], [1.29, 0.54, 35.62], [5.14, 0.54, 33.86], [1.27, 9.56, 33.86], [3.86, 9.56, 33.86], [2.5, 9.52, 32.13], [3.73, 0.54, 32.02], [1.16, 0.53, 32.17], [5.09, 0.52, 30.4], [1.4, 9.76, 30.11], [4.0, 9.43, 30.42], [2.77, 9.45, 28.64], [3.92, 0.54, 28.67], [3.11, 2.52, 26.68]], "relaxed_positions_A": [[3.4, 3.03, 7.35], [2.71, 2.04, 8.69], [4.87, 4.15, 8.36], [0.92, 2.18, 9.01], [3.63, 0.54, 9.28], [3.62, 3.26, 9.97], [0.88, 4.85, 10.47], [5.06, 1.34, 10.78], [2.45, 4.16, 11.12], [1.88, 2.68, 12.13], [3.31, 10.82, 12.19], [2.57, 1.35, 13.24], [0.0, 4.06, 13.51], [1.19, 0.51, 14.13], [3.96, 2.19, 14.13], [3.96, 4.9, 15.14], [1.19, 3.22, 15.14], [0.0, 1.35, 15.76], [2.57, 4.06, 16.02], [3.29, 2.71, 17.1], [1.85, 0.0, 17.1], [2.57, 1.35, 18.18], [0.0, 4.06, 18.45], [1.19, 2.19, 19.07], [3.96, 0.51, 19.07], [3.96, 3.22, 20.08], [1.19, 4.9, 20.08], [0.0, 1.35, 20.7], [2.57, 4.06, 20.96], [1.9, 2.66, 22.03], [3.25, 10.79, 22.09], [2.64, 1.39, 23.15], [0.07, 4.11, 23.36], [1.5, 0.46, 24.3], [4.15, 2.11, 23.93], [4.11, 4.9, 25.0], [1.27, 3.23, 24.89], [5.1, 1.49, 25.76], [2.62, 4.13, 25.78], [1.9, 10.35, 27.1], [3.4, 8.44, 7.35], [2.71, 7.45, 8.69], [4.87, 9.56, 8.36], [0.92, 7.59, 9.01], [3.63, 5.96, 9.28], [3.62, 8.67, 9.97], [0.88, 10.26, 10.47], [5.06, 6.75, 10.78], [2.45, 9.57, 11.12], [1.88, 8.09, 12.13], [3.31, 5.4, 12.19], [2.57, 6.77, 13.24], [0.0, 9.47, 13.51], [1.19, 5.93, 14.13], [3.96, 7.61, 14.13], [3.96, 10.31, 15.14], [1.19, 8.63, 15.14], [0.0, 6.77, 15.76], [2.57, 9.47, 16.02], [3.29, 8.12, 17.1], [1.85, 5.41, 17.1], [2.57, 6.77, 18.18], [0.0, 9.47, 18.45], [1.19, 7.61, 19.07], [3.96, 5.93, 19.07], [3.96, 8.63, 20.08], [1.19, 10.31, 20.08], [0.0, 6.77, 20.7], [2.57, 9.47, 20.96], [1.83, 8.11, 22.01], [3.25, 5.43, 22.03], [2.62, 6.82, 23.12], [0.01, 9.41, 23.38], [1.31, 5.9, 24.04], [4.11, 7.59, 23.88], [4.15, 10.28, 25.13], [1.42, 8.53, 24.81], [0.27, 6.75, 25.72], [2.36, 10.0, 25.41], [2.07, 5.65, 26.72], [2.02, 5.98, 46.06], [3.32, 4.18, 46.34], [0.91, 4.18, 46.4], [4.65, 4.18, 44.82], [0.63, 5.98, 44.59], [3.26, 2.38, 44.5], [2.59, 2.37, 42.53], [4.14, 4.18, 42.75], [1.6, 4.18, 42.58], [5.13, 4.18, 40.89], [1.26, 2.37, 40.89], [3.85, 5.98, 40.89], [2.56, 2.37, 39.13], [3.83, 4.18, 39.13], [1.28, 4.18, 39.13], [5.13, 4.18, 37.37], [1.26, 2.37, 37.37], [3.85, 2.37, 37.37], [2.56, 2.37, 35.61], [3.83, 4.18, 35.61], [1.28, 4.18, 35.61], [5.13, 4.18, 33.85], [1.26, 2.37, 33.85], [3.85, 2.37, 33.85], [2.52, 2.34, 32.08], [3.7, 4.22, 32.1], [1.16, 4.06, 32.0], [0.04, 4.4, 30.25], [1.68, 1.79, 30.11], [4.24, 2.52, 30.38], [2.98, 2.57, 28.7], [4.04, 4.39, 28.53], [1.57, 4.08, 28.92], [2.02, 9.59, 46.06], [3.32, 7.79, 46.34], [0.91, 7.79, 46.4], [4.65, 7.79, 44.82], [0.63, 9.59, 44.59], [3.26, 5.98, 44.5], [2.59, 5.98, 42.53], [4.14, 7.79, 42.75], [1.6, 7.79, 42.58], [5.13, 7.79, 40.89], [1.26, 5.98, 40.89], [3.85, 9.59, 40.89], [2.56, 5.98, 39.13], [3.83, 7.79, 39.13], [1.28, 7.79, 39.13], [5.13, 7.79, 37.37], [1.26, 5.98, 37.37], [3.85, 5.98, 37.37], [2.56, 5.98, 35.61], [3.83, 7.79, 35.61], [1.28, 7.79, 35.61], [5.13, 7.79, 33.85], [1.26, 5.98, 33.85], [3.85, 5.98, 33.85], [2.58, 5.95, 32.14], [3.4, 7.77, 32.32], [0.88, 8.0, 31.99], [0.15, 7.85, 30.03], [1.41, 6.1, 30.36], [4.01, 6.15, 30.4], [2.64, 6.0, 28.66], [3.94, 7.79, 28.36], [1.46, 7.77, 28.49], [2.02, 2.37, 46.06], [3.32, 0.57, 46.34], [0.91, 0.57, 46.4], [4.65, 0.57, 44.82], [0.63, 2.37, 44.59], [3.26, 9.59, 44.5], [2.59, 9.59, 42.53], [4.14, 0.57, 42.75], [1.6, 0.57, 42.58], [5.13, 0.57, 40.89], [1.26, 9.59, 40.89], [3.85, 2.37, 40.89], [2.56, 9.59, 39.13], [3.83, 0.57, 39.13], [1.28, 0.57, 39.13], [5.13, 0.57, 37.37], [1.26, 9.59, 37.37], [3.85, 9.59, 37.37], [2.56, 9.59, 35.61], [3.83, 0.57, 35.61], [1.28, 0.57, 35.61], [5.13, 0.57, 33.85], [1.26, 9.59, 33.85], [3.85, 9.59, 33.85], [2.5, 9.55, 32.12], [3.71, 0.57, 32.02], [1.15, 0.57, 32.17], [5.09, 0.55, 30.39], [1.41, 9.78, 30.11], [4.0, 9.46, 30.42], [2.78, 9.48, 28.63], [3.93, 0.57, 28.67], [3.13, 2.56, 26.68]], "largest_force_eV_per_A": 0.031}, "notes_on_the_results": {"warnings": ["BiGaO₃'s bare levels, and so the dipole, are those of its partly filled plane, and may be far from a real surface's. So may the line-up, where the crystals hardly bond.", "The joined cell has rearranged, moving an atom of O in HfO₂ by 3.3 Å, and another search could end elsewhere.", "The crystals have begun to react or mix, and the values include that. These atoms have lost at least half of their shortest bonds to their own crystal, and are bonded to the other: 1 O of HfO₂ (from Hf to Ga)."]}, "run_times": ["structure search with the learned potential PET-MAD and D3 (179 atoms): 862 s on 16 vCPUs (AMD EPYC).", "r²SCAN+rVV10 potentials and edges of a bulk crystal in our DFT code, 2 runs (3 to 20 atoms): 7 s each on 16 vCPUs (AMD EPYC, Intel Xeon).", "HSE06 band edges of a bulk crystal in our DFT code (20 atoms): 26 s on 60 vCPUs (AMD EPYC).", "HSE06 band edges of a bulk crystal in our DFT code (3 atoms): 8 s on 16 vCPUs (Intel Xeon).", "r²SCAN+rVV10 relaxation of a slab in our DFT code, 3 runs (80 to 179 atoms): 146 to 879 s each on 16 vCPUs (AMD EPYC, Intel Xeon).", "r²SCAN+rVV10 single point of a slab in our DFT code, 3 runs (80 to 179 atoms): 30 to 270 s each on 16 vCPUs (AMD EPYC)."]}